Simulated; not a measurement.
{"subject": "Diffusion of As as an interstitial, or on a site beside an interstitial Si atom, at charge 0, along the Σ5 (210)[001] symmetric tilt boundary of Si (diamond)", "series": ["Interstitials diffusing along the Σ5 (210)[001] symmetric tilt boundary of Si (diamond), in which the moving element or its charge changes", "Diffusion of As as an interstitial, or on a site beside an interstitial Si atom, at charge 0, along grain boundaries of Si (diamond), in which the boundary changes"], "method": "Plane-wave PAW r²SCAN, at a cutoff of 390 eV, with no spin–orbit coupling, zero-point energy, tunnelling or entropy. The periodic cell has 144 sites and one defect, 10.2 Å from its images. Its size is fixed, as are the atoms at its second boundary, 14.6 Å away. The perfect crystal's cell has 216 sites, and meshes that are about as dense. A learned potential proposed the defect's forms and the hops between them, some of several atoms at once, within about 4.5 Å of the boundary. An optimiser of ours then relaxed on r²SCAN's forces the forms that might be lowest, and the forms and saddles of the lowest routes, aiming at 0.03 eV/Å, on 5 k-points and with a Gaussian smearing of 0.01 eV. It passed by those of the host's hops that the potential, corrected by the case's DFT results, put about 0.3 eV or more under their route's top. Each relaxed hop was traced from end to end, in steps that move no atom by more than about 0.7 Å, so a short one may have no points but its ends and its top. No frequencies were calculated. Each energy is a single point on 5 k-points, with a search for lower electronic states, extrapolated from a smearing of 0.01 eV. In the hybrids that search is the program's lighter one. The other methods are such single points on r²SCAN's deciding structures, on 5 k-points, scaled to their own volume of Si: HSE06 (300 eV, lengths × 0.999), DD-PBE0 (300 eV, lengths × 1.0024) and PBEsol (300 eV, lengths × 0.9978). Lengths, charges and moments are r²SCAN's. DD-PBE0 is a dielectric-dependent hybrid, whose share of exact exchange, 0.085, is one over r²SCAN's electronic permittivity of the host. Levels are means over the k-points, counted from the perfect crystal's valence edge. One with little share near the defect is the host's. A route is a chain of hops that carries As on without end, at least partly along the named direction, and its migration barrier is its highest point over that defect's lowest form. A guest and its vacancy or extra atom travel together, within about half the cell's width, so routes on which they part are left out. Each migration barrier counts from the lowest state in its own cell, so where the boundary binds the mover it can have a higher one than the crystal and still carry more.", "known_errors": "In random cases with a gap, a second search, twice as hard and on another potential, changed the easiest direction's value by 0.14 eV on average (10% of the mean value), and by over 0.1 eV in 2 of 12, and the other direction's by 0.05 eV on average (3% of the mean value), and by over 0.1 eV in 1 of 10. In tests, mostly of metals' grain boundaries, a new search in a cell of about twice the area changed the easiest direction's value by 0.15 eV on average (8% of the mean value), and by over 0.1 eV in 7 of 12, and the other direction's by 0.13 eV on average (6% of the mean value), and by over 0.1 eV in 3 of 11. One ordered boundary or interface at 0 K isn't a real one, which is more disordered and has many routes.", "lab_check": "Too few measurements could be compared to pass or fail our migration barriers in semiconductors. The mean error of r²SCAN was 1.39 eV for 5 activation energies of guests in polycrystalline Si, two of them of one guest (51% of their size, with 4 of ours too low). A dopant's measured one includes the cost of forming the defect that carries it, which a migration barrier doesn't. Counted instead from the dopant on its site, as we did only afterwards, As's two values are 30 and 33% too low.", "clean_boundary": {"method": "r²SCAN", "crystal": "diamond", "sigma": 5, "disorientation_deg": 36.87, "energy_J_m2": 0.424, "excess_volume_A": 0.03, "work_of_separation_J_m2": 2.96, "roomiest_hole_radius_A": 2.53, "roomiest_hole_radius_in_the_bulk_A": 2.36, "repeat_in_coincidence_cells": 1, "found_by": "A search of 1,396 trials on interatomic potentials, ranked by the learned PET-MAD, varied the grains' slide, the boundary's number of atoms and its repeat, at the crystal's composition. r²SCAN relaxed the lowest candidates, and this is the lowest of those that ended soundly, or the simplest that ties with it."}, "gap_of_the_perfect_crystal_eV": {"r²SCAN": 0.77, "HSE06": 1.13, "DD-PBE0": 0.99, "PBEsol": 0.47}, "doubts": ["Some of these results are doubtful; see the notes after them."], "in_the_perfect_crystal": [{"defect": "As as an interstitial, or on a site beside an interstitial Si atom", "searched": {"PET-MAD": {"starts": 104, "forms": 10, "paths": 164}, "r²SCAN": {"forms": 3, "paths": 5, "further_tops_looked_at": 27}}, "forms": [{"form": "A", "As": {"neighbours_A": {"Si": [2.27, 2.27]}, "next_atom_beyond_those_A": 2.71, "Voronoi_volume_A3": 19.9, "from_the_nearest_Si_site_A": 1.5, "moment_muB": 0.35}, "host_atoms_well_off_their_sites": 1, "levels": {"r²SCAN": {"highest_filled": {"eV": 0.02, "share_near_the_defect": 0.5}, "lowest_empty": {"eV": 0.56, "share_near_the_defect": 0.47}, "cell_moment_muB": 1.0}, "HSE06": {"highest_filled": {"eV": 0.11, "share_near_the_defect": 0.54}, "lowest_empty": {"eV": 0.93, "share_near_the_defect": 0.47}, "cell_moment_muB": 1.0}}, "over_the_lowest_form_eV": {"r²SCAN": 0.0}}], "main_hops": [{"hop": 1, "between_forms": ["A", "A"], "atoms_that_move_A": [["As", 1.95]], "As_at_the_top": {"neighbours_A": {"Si": [2.27, 2.27, 2.57, 2.57, 2.92, 2.92]}, "next_atom_beyond_those_A": 3.41, "Voronoi_volume_A3": 19.5, "moment_muB": 0.19}, "levels": {"r²SCAN": {"highest_filled": {"eV": 0.12, "share_near_the_defect": 0.54}, "lowest_empty": {"eV": 0.46, "share_near_the_defect": 0.53}, "cell_moment_muB": 1.0}}, "top_over_its_two_ends_eV": {"r²SCAN": [0.05, 0.05]}, "top_over_the_lowest_form_eV": {"r²SCAN": 0.05}}, {"hop": 2, "between_forms": ["A", "A"], "atoms_that_move_A": [["Si", 1.37], ["As", 0.98]], "As_at_the_top": {"neighbours_A": {"Si": [2.23, 2.33, 2.33]}, "next_atom_beyond_those_A": 2.94, "Voronoi_volume_A3": 19.4, "moment_muB": 0.03}, "levels": {"r²SCAN": {"highest_filled": {"eV": 0.37, "share_near_the_defect": 0.54}, "lowest_empty": {"eV": 0.91, "share_near_the_defect": 0.17}, "cell_moment_muB": 1.0}, "HSE06": {"highest_filled": {"eV": 0.51, "share_near_the_defect": 0.56}, "lowest_empty": {"eV": 1.27, "share_near_the_defect": 0.18}, "cell_moment_muB": 1.0}}, "top_over_its_two_ends_eV": {"r²SCAN": [0.16, 0.16]}, "top_over_the_lowest_form_eV": {"r²SCAN": 0.16}}], "lowest_route_in_any_direction": {"hops_in_a_repeat": 6, "repeat_A": 3.85, "highest_hop": 2, "migration_barrier_eV": {"r²SCAN": 0.16, "HSE06": 0.18, "DD-PBE0": 0.21, "PBEsol": 0.24}}}], "at_the_boundary": [{"defect": "As as an interstitial, or on a site beside an interstitial Si atom", "searched": {"PET-MAD": {"starts": 178, "forms": 99, "paths": 513}, "r²SCAN": {"forms": 11, "paths": 13, "further_tops_looked_at": 39}}, "forms": [{"form": "A", "As": {"height_A": 0.01, "neighbours_A": {"Si": [2.28, 2.28]}, "next_atom_beyond_those_A": 2.88, "Voronoi_volume_A3": 21.7, "from_the_nearest_Si_site_A": 1.77, "moment_muB": 0.39}, "levels": {"r²SCAN": {"highest_filled": {"eV": -0.12, "share_near_the_defect": 0.51}, "lowest_empty": {"eV": 0.45, "share_near_the_defect": 0.56}, "cell_moment_muB": 1.0}, "HSE06": {"highest_filled": {"eV": -0.08, "share_near_the_defect": 0.52}, "lowest_empty": {"eV": 0.8, "share_near_the_defect": 0.57}, "cell_moment_muB": 1.0}}, "over_the_lowest_form_eV": {"r²SCAN": 0.0}}, {"form": "B", "As": {"height_A": 0.87, "neighbours_A": {"Si": [2.33, 2.36, 2.38]}, "next_atom_beyond_those_A": 3.03, "Voronoi_volume_A3": 20.6, "from_the_nearest_Si_site_A": 1.44, "moment_muB": 0.02}, "host_atoms_well_off_their_sites": 1, "levels": {"r²SCAN": {"highest_filled": {"eV": 0.33, "share_near_the_defect": 0.42}, "lowest_empty": {"eV": 1.08, "share_near_the_defect": 0.05}, "cell_moment_muB": 0.2}}, "over_the_lowest_form_eV": {"r²SCAN": 0.4}}, {"form": "C", "As": {"height_A": 0.18, "neighbours_A": {"Si": [2.28, 2.31, 2.35]}, "next_atom_beyond_those_A": 3.1, "Voronoi_volume_A3": 20.6, "from_the_nearest_Si_site_A": 1.53, "moment_muB": 0.05}, "host_atoms_well_off_their_sites": 1, "levels": {"r²SCAN": {"highest_filled": {"eV": -0.03, "share_near_the_defect": 0.42}, "lowest_empty": {"eV": 0.81, "share_near_the_defect": 0.38}, "cell_moment_muB": 1.0}}, "over_the_lowest_form_eV": {"r²SCAN": 0.47}}, {"form": "D", "As": {"height_A": 0.0, "neighbours_A": {"Si": [2.55, 2.56, 2.56, 2.61, 2.61, 2.69, 2.69]}, "next_atom_beyond_those_A": 3.41, "Voronoi_volume_A3": 18.8, "from_the_nearest_Si_site_A": 2.38, "moment_muB": 0.03}, "levels": {"r²SCAN": {"highest_filled": {"eV": 0.77, "share_near_the_defect": 0.38}, "lowest_empty": {"eV": 1.08, "share_near_the_defect": 0.11}, "cell_moment_muB": 0.2}}, "over_the_lowest_form_eV": {"r²SCAN": 0.82}}, {"form": "E", "As": {"height_A": 0.72, "neighbours_A": {"Si": [2.22, 2.28, 2.3]}, "next_atom_beyond_those_A": 2.99, "Voronoi_volume_A3": 20.4, "from_the_nearest_Si_site_A": 1.09, "moment_muB": -0.02}, "Si_atom_farthest_off_a_site": {"height_A": 0.43, "neighbours_A": {"As": [2.22], "Si": [2.26, 2.28, 2.46]}, "next_atom_beyond_those_A": 3.12, "Voronoi_volume_A3": 20.3, "from_the_nearest_Si_site_A": 1.23}, "As_to_that_A": 2.22, "host_atoms_well_off_their_sites": 2, "levels": {"r²SCAN": {"highest_filled": {"eV": 0.33, "share_near_the_defect": 0.44}, "lowest_empty": {"eV": 0.79, "share_near_the_defect": 0.41}, "cell_moment_muB": -1.0}}, "over_the_lowest_form_eV": {"r²SCAN": 1.58}}], "main_hops": [{"hop": 1, "between_forms": ["C", "D"], "atoms_that_move_A": [["As", 1.49], ["Si", 0.93]], "As_at_the_top": {"height_A": 0.11, "neighbours_A": {"Si": [2.45, 2.46, 2.62, 2.62, 2.72, 2.77, 2.8]}, "next_atom_beyond_those_A": 3.35, "Voronoi_volume_A3": 18.8, "moment_muB": 0.03}, "levels": {"r²SCAN": {"highest_filled": {"eV": 0.81, "share_near_the_defect": 0.49}, "lowest_empty": {"eV": 1.04, "share_near_the_defect": 0.26}, "cell_moment_muB": 0.2}, "HSE06": {"highest_filled": {"eV": 1.12, "share_near_the_defect": 0.51}, "lowest_empty": {"eV": 1.41, "share_near_the_defect": 0.24}, "cell_moment_muB": 0.2}}, "top_over_its_two_ends_eV": {"r²SCAN": [0.45, 0.1]}, "top_over_the_lowest_form_eV": {"r²SCAN": 0.92}}, {"hop": 2, "between_forms": ["one that isn't listed", "E"], "atoms_that_move_A": [["As", 1.74]], "As_at_the_top": {"height_A": 0.72, "neighbours_A": {"Si": [2.22, 2.28, 2.3]}, "next_atom_beyond_those_A": 2.99, "Voronoi_volume_A3": 20.4, "moment_muB": -0.02}, "levels": {"r²SCAN": {"highest_filled": {"eV": 0.33, "share_near_the_defect": 0.29}, "lowest_empty": {"eV": 0.79, "share_near_the_defect": 0.26}, "cell_moment_muB": -1.0}}, "top": "Its higher end, as no barrier was found between the two.", "top_over_the_lowest_form_eV": {"r²SCAN": 1.58}}, {"hop": 3, "between_forms": ["B", "E"], "atoms_that_move_A": [["As", 1.82], ["Si", 1.46]], "As_at_the_top": {"height_A": 0.95, "neighbours_A": {"Si": [2.24, 2.27, 2.38]}, "next_atom_beyond_those_A": 2.89, "Voronoi_volume_A3": 19.4, "moment_muB": 0.09}, "levels": {"r²SCAN": {"highest_filled": {"eV": 0.26, "share_near_the_defect": 0.57}, "lowest_empty": {"eV": 0.82, "share_near_the_defect": 0.49}, "cell_moment_muB": 1.0}, "HSE06": {"highest_filled": {"eV": 0.38, "share_near_the_defect": 0.58}, "lowest_empty": {"eV": 1.15, "share_near_the_defect": 0.51}, "cell_moment_muB": 1.0}}, "top_over_its_two_ends_eV": {"r²SCAN": [1.29, 0.11]}, "top_over_the_lowest_form_eV": {"r²SCAN": 1.69}}], "lowest_route_along_[001]": {"hops_in_a_repeat": 4, "repeat_A": {"[001]": 5.44, "[1-20]": 0.0}, "highest_hop": 1, "migration_barrier_eV": {"r²SCAN": 0.92, "HSE06": 0.99, "DD-PBE0": 0.82, "PBEsol": 0.48}}, "lowest_route_along_[1-20]": {"hops_in_a_repeat": 5, "repeat_A": {"[001]": 2.72, "[1-20]": 6.09}, "highest_hop": 3, "migration_barrier_eV": {"r²SCAN": 1.69, "HSE06": 1.71, "DD-PBE0": 1.6, "PBEsol": 1.44}}}], "result": {"in the perfect crystal": {"migration_barrier_eV": {"r²SCAN": 0.16, "HSE06": 0.18, "DD-PBE0": 0.21, "PBEsol": 0.24}}, "along [001]": {"migration_barrier_eV": {"r²SCAN": 0.92, "HSE06": 0.99, "DD-PBE0": 0.82, "PBEsol": 0.48}}, "along [1-20]": {"migration_barrier_eV": {"r²SCAN": 1.69, "HSE06": 1.71, "DD-PBE0": 1.6, "PBEsol": 1.44}}, "segregation_energy_eV_negative_if_bound": {"r²SCAN": -1.77, "HSE06": -1.77, "DD-PBE0": -1.64, "PBEsol": -1.46}, "easiest_top_over_the_lowest_state_in_the_perfect_crystal_eV": {"r²SCAN": -0.85, "HSE06": -0.78, "DD-PBE0": -0.83, "PBEsol": -0.98}, "easiest_direction_less_the_perfect_crystal_eV": {"r²SCAN": 0.76, "HSE06": 0.81, "DD-PBE0": 0.61, "PBEsol": 0.24}, "agreement": "The methods agree on the sign. In r²SCAN, HSE06, DD-PBE0 and PBEsol the migration barrier is higher along the boundary. They span 0.57 eV, or 70% of the largest.", "with_the_segregation_energy_counted": {"about": "That difference plus the segregation energy is the change in the activation energy of the flux that this defect carries, while it's dilute and in equilibrium with the perfect crystal. A strongly bound one soon fills its sites, and then gains less. Another defect may carry more.", "easiest_direction_less_the_perfect_crystal_eV": {"r²SCAN": -1.01, "HSE06": -0.97, "DD-PBE0": -1.03, "PBEsol": -1.22}, "agreement": "The methods agree on the sign. In r²SCAN, HSE06, DD-PBE0 and PBEsol that flux has a lower activation energy along the boundary. They span 0.25 eV, or 20% of the largest."}, "log10_rates": {"about": "The common logarithm of (kT/h) exp(−E/kT), per second, with that migration barrier as E. The prefactor is assumed, and entropies and correlation are left out, so it may be off by a few powers of ten. It's for a defect that is already there.", "at_400_C": {"easiest direction": {"r²SCAN": 6.3, "HSE06": 5.7, "DD-PBE0": 7.0, "PBEsol": 9.6, "spread": 3.9}, "perfect crystal": {"r²SCAN": 11.9, "HSE06": 11.8, "DD-PBE0": 11.6, "PBEsol": 11.4, "spread": 0.5}}, "at_1000_C": {"easiest direction": {"r²SCAN": 9.8, "HSE06": 9.5, "DD-PBE0": 10.2, "PBEsol": 11.5, "spread": 2.0}, "perfect crystal": {"r²SCAN": 12.8, "HSE06": 12.7, "DD-PBE0": 12.6, "PBEsol": 12.5, "spread": 0.3}}}}, "structures": {"of": "As as an interstitial, or on a site beside an interstitial Si atom, at the boundary, relaxed in r²SCAN", "cell_A": [[8.1664, 6.0868, 0.0], [-8.1664, 6.0868, 0.0], [0.0, 0.0, 29.2771]], "boundary_at_z_A": 14.64, "symbols": "Si Si Si Si Si Si Si Si Si Si Si Si Si Si Si Si Si Si Si Si Si Si Si Si Si Si Si Si Si Si Si Si Si Si Si Si Si Si Si Si Si Si Si Si Si Si Si Si Si Si Si Si Si Si Si Si Si Si Si Si Si Si Si Si Si Si Si Si Si Si Si Si Si Si Si Si Si Si Si Si Si Si Si Si Si Si Si Si Si Si Si Si Si Si Si Si Si Si Si Si Si Si Si Si Si Si Si Si Si Si Si Si Si Si Si Si Si Si Si Si Si Si Si Si Si Si Si Si Si Si Si Si Si Si Si Si Si Si Si Si Si Si Si Si As", "lowest_form_A": [[2.72, 2.88, 0.0], [-0.91, 4.26, 0.76], [0.48, 0.05, 1.11], [1.75, 1.85, 1.86], [3.69, 1.85, 27.41], [4.97, 0.05, 28.17], [0.91, 4.26, 28.52], [0.0, 8.96, 0.0], [-3.63, 10.34, 0.76], [-2.25, 6.14, 1.11], [-0.97, 7.94, 1.86], [0.97, 7.94, 27.41], [2.25, 6.14, 28.17], [-1.81, 10.34, 28.52], [5.44, 8.96, 0.0], [1.81, 10.34, 0.76], [3.2, 6.14, 1.11], [4.47, 7.94, 1.86], [6.42, 7.94, 27.41], [7.69, 6.14, 28.17], [3.63, 10.34, 28.52], [0.38, 3.62, 2.58], [1.79, 5.49, 2.94], [3.16, 1.21, 3.64], [-0.97, 3.02, 4.36], [3.12, 4.89, 4.81], [1.78, 0.6, 5.46], [0.43, 2.41, 6.13], [1.78, 4.27, 6.65], [3.14, -0.01, 7.3], [4.51, 1.79, 7.95], [3.16, 3.66, 8.46], [-0.93, 5.47, 9.13], [0.42, 1.19, 9.78], [1.78, 3.04, 10.24], [0.45, 4.86, 10.95], [4.53, 0.58, 11.67], [3.12, 2.45, 12.04], [-0.91, 4.24, 12.79], [-2.24, 6.02, 13.54], [1.81, 1.84, 13.88], [0.02, 3.23, 14.69], [3.64, 1.84, 15.39], [2.03, 6.12, 16.31], [0.81, 4.19, 16.72], [2.33, 2.45, 17.24], [0.92, 0.58, 17.6], [-0.57, 4.85, 18.45], [3.67, 3.04, 19.04], [-0.41, 1.18, 19.49], [0.92, 5.48, 20.18], [2.28, 3.66, 20.82], [0.94, 1.8, 21.33], [2.31, -0.01, 21.98], [-1.78, 4.27, 22.64], [-0.43, 2.41, 23.14], [3.66, 0.6, 23.82], [2.32, 4.89, 24.46], [0.97, 3.02, 24.92], [2.29, 1.21, 25.64], [-1.79, 5.49, 26.34], [-0.38, 3.62, 26.7], [-2.34, 9.71, 2.58], [-0.93, 11.57, 2.94], [0.44, 7.29, 3.63], [-3.69, 9.11, 4.36], [0.4, 10.98, 4.81], [-0.94, 6.68, 5.46], [-2.29, 8.5, 6.13], [-0.93, 10.36, 6.64], [0.42, 6.08, 7.29], [1.82, 7.89, 7.84], [0.49, 9.74, 8.41], [-3.63, 11.56, 9.1], [-2.31, 7.26, 9.78], [-0.88, 9.1, 10.18], [-2.14, 10.93, 10.83], [1.78, 6.73, 11.43], [0.41, 8.54, 12.03], [-3.53, 10.27, 12.56], [-4.74, 12.21, 12.96], [-0.89, 7.9, 13.86], [-2.73, 9.32, 14.58], [0.89, 7.93, 15.42], [-0.48, 12.11, 15.74], [-1.8, 10.33, 16.49], [-0.43, 8.57, 17.23], [-1.81, 6.68, 17.61], [-3.16, 10.94, 18.33], [0.94, 9.15, 19.03], [-3.14, 7.27, 19.5], [-1.78, 11.56, 20.15], [-0.43, 9.75, 20.83], [-1.78, 7.88, 21.33], [-0.42, 6.08, 22.01], [-4.5, 10.36, 22.63], [-3.15, 8.5, 23.14], [0.93, 6.68, 23.85], [-0.4, 10.98, 24.46], [-1.75, 9.11, 24.92], [-0.45, 7.29, 25.66], [-4.51, 11.57, 26.33], [-3.11, 9.71, 26.7], [3.11, 9.71, 2.56], [4.51, 11.58, 2.94], [5.89, 7.29, 3.62], [1.75, 9.12, 4.32], [5.85, 10.98, 4.81], [4.52, 6.68, 5.43], [3.18, 8.51, 6.06], [4.5, 10.37, 6.64], [5.87, 6.08, 7.27], [7.23, 7.88, 7.94], [5.88, 9.75, 8.45], [1.8, 11.56, 9.14], [3.16, 7.31, 9.65], [4.51, 9.15, 10.25], [3.17, 10.95, 10.98], [7.26, 6.68, 11.66], [5.88, 8.57, 12.05], [1.77, 10.3, 12.77], [0.49, 12.1, 13.52], [4.56, 7.93, 13.85], [2.72, 9.25, 14.64], [6.34, 7.9, 15.42], [4.96, 12.11, 15.75], [3.68, 10.3, 16.51], [5.04, 8.54, 17.25], [3.67, 6.73, 17.84], [2.28, 10.95, 18.3], [6.33, 9.1, 19.1], [2.28, 7.31, 19.63], [3.65, 11.56, 20.13], [4.96, 9.74, 20.87], [3.63, 7.89, 21.44], [5.03, 6.08, 21.99], [0.95, 10.37, 22.63], [2.27, 8.51, 23.22], [6.38, 6.68, 23.82], [5.04, 10.98, 24.47], [3.69, 9.12, 24.95], [5.01, 7.29, 25.64], [0.94, 11.58, 26.33], [2.33, 9.71, 26.72], [2.72, 4.73, 14.63]], "top_of_the_easiest_route_A": [[2.72, 2.88, 0.0], [-0.91, 4.26, 0.76], [0.48, 0.05, 1.11], [1.75, 1.85, 1.86], [3.69, 1.85, 27.41], [4.97, 0.05, 28.17], [0.91, 4.26, 28.52], [0.0, 8.96, 0.0], [-3.63, 10.34, 0.76], [-2.25, 6.14, 1.11], [-0.97, 7.94, 1.86], [0.97, 7.94, 27.41], [2.25, 6.14, 28.17], [-1.81, 10.34, 28.52], [5.44, 8.96, 0.0], [1.81, 10.34, 0.76], [3.2, 6.14, 1.11], [4.47, 7.94, 1.86], [6.42, 7.94, 27.41], [7.69, 6.14, 28.17], [3.63, 10.34, 28.52], [0.38, 3.62, 2.58], [1.78, 5.49, 2.95], [3.15, 1.21, 3.64], [-0.98, 3.02, 4.36], [3.1, 4.89, 4.83], [1.77, 0.6, 5.47], [0.41, 2.41, 6.15], [1.75, 4.28, 6.67], [3.12, -0.0, 7.31], [4.48, 1.81, 7.95], [3.12, 3.66, 8.48], [-0.96, 5.46, 9.15], [0.39, 1.18, 9.79], [1.72, 3.05, 10.26], [0.39, 4.86, 10.99], [4.51, 0.63, 11.63], [3.09, 2.47, 12.05], [-1.01, 4.16, 12.75], [-2.41, 5.93, 13.56], [1.81, 1.78, 13.86], [-0.0, 3.11, 14.64], [3.58, 1.82, 15.42], [2.27, 6.08, 15.76], [0.97, 4.23, 16.5], [2.34, 2.47, 17.25], [0.94, 0.59, 17.6], [-0.42, 4.88, 18.29], [3.71, 3.06, 19.03], [-0.39, 1.19, 19.48], [0.95, 5.48, 20.12], [2.31, 3.67, 20.8], [0.97, 1.8, 21.32], [2.34, 0.0, 21.96], [-1.76, 4.28, 22.61], [-0.41, 2.42, 23.13], [3.68, 0.61, 23.81], [2.34, 4.89, 24.45], [0.98, 3.03, 24.91], [2.3, 1.21, 25.63], [-1.78, 5.49, 26.33], [-0.38, 3.62, 26.7], [-2.34, 9.7, 2.58], [-0.94, 11.58, 2.95], [0.42, 7.29, 3.64], [-3.7, 9.12, 4.36], [0.38, 10.98, 4.83], [-0.96, 6.68, 5.47], [-2.31, 8.5, 6.14], [-0.96, 10.37, 6.66], [0.38, 6.08, 7.31], [1.75, 7.88, 7.95], [0.42, 9.76, 8.47], [-3.69, 11.56, 9.16], [-2.32, 7.28, 9.76], [-0.97, 9.14, 10.25], [-2.31, 10.94, 10.98], [1.76, 6.65, 11.7], [0.41, 8.56, 12.02], [-3.71, 10.32, 12.78], [-4.97, 12.14, 13.54], [-0.92, 8.11, 13.86], [-2.8, 9.31, 14.68], [0.96, 8.07, 15.43], [-0.48, 12.09, 15.75], [-1.77, 10.31, 16.53], [-0.39, 8.56, 17.26], [-1.78, 6.68, 17.58], [-3.15, 10.97, 18.31], [0.98, 9.15, 19.03], [-3.09, 7.28, 19.48], [-1.77, 11.57, 20.13], [-0.41, 9.76, 20.81], [-1.76, 7.89, 21.32], [-0.39, 6.09, 21.96], [-4.48, 10.37, 22.61], [-3.13, 8.51, 23.13], [0.96, 6.69, 23.81], [-0.38, 10.98, 24.45], [-1.74, 9.12, 24.91], [-0.42, 7.3, 25.63], [-4.5, 11.58, 26.33], [-3.1, 9.71, 26.7], [3.1, 9.7, 2.58], [4.5, 11.57, 2.95], [5.87, 7.29, 3.65], [1.74, 9.11, 4.36], [5.83, 10.98, 4.83], [4.49, 6.68, 5.47], [3.13, 8.5, 6.15], [4.48, 10.36, 6.66], [5.83, 6.08, 7.32], [7.2, 7.88, 7.96], [5.85, 9.74, 8.48], [1.78, 11.57, 9.15], [3.08, 7.26, 9.8], [4.45, 9.12, 10.25], [3.17, 10.97, 10.97], [7.23, 6.63, 11.66], [5.8, 8.48, 12.01], [1.78, 10.32, 12.75], [0.46, 12.08, 13.52], [4.56, 7.9, 13.86], [2.82, 9.35, 14.6], [6.34, 7.88, 15.42], [4.92, 12.14, 15.79], [3.7, 10.32, 16.53], [5.07, 8.56, 17.24], [3.67, 6.7, 17.64], [2.29, 10.96, 18.3], [6.44, 9.15, 19.02], [2.33, 7.29, 19.5], [3.68, 11.58, 20.12], [5.03, 9.76, 20.8], [3.69, 7.9, 21.33], [5.05, 6.09, 21.97], [0.97, 10.38, 22.62], [2.31, 8.51, 23.14], [6.4, 6.69, 23.81], [5.06, 10.98, 24.45], [3.71, 9.12, 24.92], [5.02, 7.3, 25.63], [0.94, 11.58, 26.33], [2.34, 9.71, 26.7], [-0.15, 5.87, 14.53]]}, "notes_on_the_results": {"doubts": ["For As as an interstitial, or on a site beside an interstitial Si atom, at the boundary: in r²SCAN and PBEsol, its highest point along [001] has a filled level above the crystal's conduction edge, so the defect's own charge there may not be the cell's.", "For As as an interstitial, or on a site beside an interstitial Si atom, at the boundary: in DD-PBE0, the program doubts its electronic state at its highest point along [001]."]}, "run_times": ["search for forms and paths on the learned potential PET-MAD (145 atoms): 3,632 s on 16 vCPUs (Intel Xeon).", "r²SCAN relaxations of forms, paths and saddles in the DFT code, 36 runs (145 atoms): 98 to 13,734 s each on 8 vCPUs (AMD EPYC).", "search for forms and paths on the learned potential PET-MAD, 21 runs (145 to 217 atoms): 4 to 12,451 s each on 8 vCPUs (AMD EPYC, Intel Xeon).", "r²SCAN single point, with a search for lower electronic states, in the DFT code, 8 runs (144 to 145 atoms): 163 to 1,170 s each on 8 vCPUs (AMD EPYC, Intel Xeon).", "HSE06 stresses of the perfect crystal, for its lattice, in the DFT code (2 atoms): 7 s on 16 vCPUs (AMD EPYC).", "HSE06 single point, with a search for lower electronic states, in the DFT code, 6 runs (144 to 217 atoms): 17 to 31 s each on one H200.", "r²SCAN electronic permittivity of the perfect crystal (2 atoms): 3 s on 16 vCPUs (AMD EPYC).", "DD-PBE0 stresses of the perfect crystal, for its lattice, in the DFT code (2 atoms): 12 s on 16 vCPUs (AMD EPYC).", "DD-PBE0 single point, with a search for lower electronic states, in the DFT code, 6 runs (144 to 217 atoms): 18 to 33 s each on one H200.", "PBEsol stresses of the perfect crystal, for its lattice, in the DFT code (2 atoms): 3 s on 16 vCPUs (AMD EPYC).", "PBEsol single point, with a search for lower electronic states, in the DFT code, 7 runs (144 to 217 atoms): 118 to 449 s each on 8 vCPUs (AMD EPYC).", "r²SCAN band edges of the perfect crystal (2 atoms): 3 s on 16 vCPUs (AMD EPYC).", "HSE06 band edges of the perfect crystal (2 atoms): 5 s on 16 vCPUs (AMD EPYC).", "DD-PBE0 band edges of the perfect crystal (2 atoms): 5 s on 16 vCPUs (AMD EPYC).", "PBEsol band edges of the perfect crystal (2 atoms): 3 s on 16 vCPUs (AMD EPYC).", "r²SCAN relaxations of forms, paths and saddles in the DFT code, 14 runs (217 atoms): 93 to 1,602 s each on 16 vCPUs (AMD EPYC).", "r²SCAN single point, with a search for lower electronic states, in the DFT code, 2 runs (217 atoms): 24 to 27 s each on one H200.", "r²SCAN single point, with a search for lower electronic states, in the DFT code (217 atoms): 26 s on one H100.", "DD-PBE0 single point, with a search for lower electronic states, in the DFT code (217 atoms): 32 s on one H100.", "r²SCAN single point, with a search for lower electronic states, in the DFT code (216 atoms): 206 s on 16 vCPUs (AMD EPYC).", "HSE06 single point, with a search for lower electronic states, in the DFT code (216 atoms): 27 s on one H100."]}